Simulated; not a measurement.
{"property": "local vibrational modes of a defect", "host": "zinc-blende GaAs", "formula": "GaAs", "defect": "Mg on a site of Ga paired with an interstitial Li", "symbol": "Mg_Ga–Li_i", "charge": "0", "space_group_of_the_host": "F-43m", "series": ["Local modes of an interstitial Li paired with another defect, in zinc-blende GaAs", "Local modes of Mg_Ga–Li_i in zinc-blende GaAs, by charge", "Local modes of Mg_Ga–Li_i(0) across hosts"], "method": "Every value is calculated by DFT, and not measured, in the plane-wave PAW program VASP 6.6.1, and is in the meta-GGA r²SCAN unless it's under another method's name. The cell has 64 sites, on the lattice of r²SCAN in our DFT code, with a shifted 2×2×2 k-mesh, a cutoff of 500 eV and the PAW files As_GW, Ga_d_GW, Li_sv_GW and Mg. Each run began with a rough one in PBEsol. The form and spin that it starts from were the lowest at this charge in HSE06, in a search of many sites, shapes and spins in our DFT code, on an earlier build, in which this charge is stable for some Fermi levels. That leaves out states whose carrier spreads into the host's bands. Such a search misses a lower form in about 4% of cases. r²SCAN relaxed that start, and moved each light atom (Li#2 and Mg#1) by ±0.02 Å along three axes. The other force constants began as the perfect supercell's in r²SCAN, with guessed springs for new bonds. Those that a local mode needs were then calculated, by further moves along it, until at least 95% of it lay along calculated moves. That analysis is by our own code. To compare methods, r²SCAN, the screened hybrid HSE06 and the GGAs PBEsol and RPBE were each set to relax the defect in a cell of 64 sites with one k-point, and to move it there along the highest of those modes, up to three (only the highest of a degenerate set), allowing for a small change in their shape. All keep that one lattice. Each method's own would change its values. There is no dispersion term, spin–orbit coupling, temperature or zero-point expansion of the lattice.", "lab_check": "For modes of heavier atoms, r²SCAN passed a check against 45 measured lines in semiconductors, with none in an oxide. It found no mode for one. Its harmonic values of the rest were 2.0% off on average and 9% at worst, and its changes between defects in one host were 8% off, with the right sign in 269 of the 270 that were over 3%. HSE06 was about 2% off, and PBEsol and RPBE 3 to 4% too low. Over both H and heavier atoms, 45 isotope shifts were 4.6% off. Most of the measured lines were read in abstracts, reviews and tables, and no mode in a gap of the host's bands was among them.", "known_error": "No larger cell was tried in this host. In silicon, a cell of this size with this k-mesh mostly gave wavenumbers up to 3% lower than one of 216 sites, and another structure for H beside Pt or Ag. Harder PAW files at 950 eV changed 115 defects' modes by 0.5% on average and 7% at most. Moving every atom changed three defects' by at most 0.2%. A mode near a band's edge can count as local in one cell and not in another, and one can be missed if it's weakly localised, above all in a gap, or if it lies mostly on a displaced neighbour. Under 1,000 cm⁻¹ HSE06's values, which come from its forces, are now and then rough. ", "definitions": "A local mode here lies outside the perfect crystal's phonon bands (over 1% above their top, or in a gap and 2.5% clear of them), and has at least 30% of its kinetic energy on the light atoms and their neighbours. The defect's other atoms may have modes of their own, which are given apart, and only where they were calculated and lie over 2% above the bands. The point group is that of the atoms within about 3 Å of the defect, to 0.05 Å. Modes that it makes degenerate are given as one, at their mean, since the cell's shape and its k-points can split them, and can lower the point group too. Wavenumbers are harmonic unless they're called anharmonic, and are for each element's commonest isotope. Whether a mode shows in infrared absorption or Raman scattering isn't calculated. A light atom's force constants and own wavenumbers are with every other atom held, along its three principal axes, and aren't lines of a spectrum. Its quartiles are those of the wavenumbers among which its kinetic energy along that axis is shared once all atoms move. Inside the host's bands these are rough, since they rest mostly on the perfect crystal's force constants, and are no sharp lines. A small v is a vacancy.", "structure_in_r²SCAN": {"shape": "One Mg lies on a 4-fold site of Ga, with 4 As at 2.51 to 2.58 Å and 1 Li at 2.90 Å. One Li lies between the sites, with 4 As at 2.48 to 2.51 Å, 5 Ga at 2.88 to 2.91 Å and 1 Mg at 2.90 Å. Those two atoms are 2.90 Å apart.", "point_group": "C2v", "atoms_Å": {"Mg#1": "0.000 0.000 0.000", "Li#2": "-2.900 -0.004 -0.011", "As#3": "-1.534 1.470 -1.472", "As#4": "-1.535 -1.473 1.468", "As#5": "-4.364 -1.447 -1.446", "As#6": "1.390 1.477 1.478", "As#7": "1.389 -1.479 -1.477", "As#8": "-4.362 1.439 1.440", "Ga#9": "-2.931 0.025 -2.892", "Ga#10": "-2.932 -2.894 0.025", "Ga#11": "-2.930 2.890 -0.026", "Ga#12": "-2.931 -0.029 2.888", "Ga#13": "-5.809 -0.004 -0.002"}, "largest_force_left_eV/Å": 0.007}, "electrons_in_r²SCAN": {"net_spin_μB": 0, "least_gap_within_one_spin_at_the_k_point_eV": 1.69, "energies_of_other_net_spins_above_it_unrelaxed_with_64_sites_and_one_k_point_eV": {"2 μB": 1.63}}, "top_of_the_host's_phonon_bands_in_r²SCAN": "285 cm⁻¹, from the force constants of a perfect cell of 216 sites. Those lack the long-range field of the longest longitudinal optical waves, which may lie higher, or in a gap. Without that field a gap among the optical bands can also close, and a mode in it then isn't listed.", "local_modes": [{"r²SCAN_wavenumber_cm⁻¹": 396, "degeneracy": 1, "lies": "39% above the host's phonon bands", "motion": "It's shared by Mg#1 and Li#2.", "shares_of_its_kinetic_energy": {"Li#2": 0.75, "Mg#1": 0.16, "As#3": 0.03}, "moves_for_a_longest_of_1": {"Mg#1": "0.25 -0.01 0.02", "Li#2": "-0.95 -0.24 0.18", "As#3": "0.02 0.04 -0.04"}, "changes_of_bonds_with_those_moves": {"Li#2–As#3": 0.83, "Li#2–As#4": 0.29, "Li#2–As#5": -0.63, "Li#2–As#8": -0.56, "Li#2–Ga#9": 0.18, "Li#2–Ga#10": -0.26, "Li#2–Ga#11": 0.24, "Li#2–Ga#12": -0.2, "Mg#1–Li#2": 1.2, "Li#2–Ga#13": -0.98, "Mg#1–As#6": -0.16, "Mg#1–As#7": -0.16, "Mg#1–As#4": 0.15, "Mg#1–As#3": 0.2}, "direction_of_Li#2's_move": "17° from a ⟨100⟩ direction", "isotopes_in_r²SCAN": [{"change": "⁶Li in place of ⁷Li at Li#2", "wavenumber_cm⁻¹": 421, "shift_cm⁻¹": 24.9}, {"change": "²⁶Mg in place of ²⁴Mg at Mg#1", "wavenumber_cm⁻¹": 393, "shift_cm⁻¹": -2.1}], "by_method_with_64_sites_and_one_k_point_cm⁻¹": {"r²SCAN": 396, "HSE06": 391, "PBEsol": 386, "RPBE": 397}, "methods'_range_as_%_of_their_mean": 3.0}, {"r²SCAN_wavenumber_cm⁻¹": 387, "degeneracy": 1, "lies": "36% above the host's phonon bands", "shares_of_its_kinetic_energy": {"Li#2": 0.84, "As#4": 0.05, "Mg#1": 0.03, "As#3": 0.03}, "moves_for_a_longest_of_1": {"Mg#1": "0.08 0.05 -0.05", "Li#2": "-0.25 0.69 -0.68", "As#3": "-0.04 -0.03 0.03", "As#4": "0.04 -0.05 0.05"}, "changes_of_bonds_with_those_moves": {"Li#2–As#3": -0.73, "Li#2–As#4": 1.02, "Li#2–As#5": -0.15, "Li#2–As#8": -0.16, "Li#2–Ga#9": -0.71, "Li#2–Ga#10": 0.72, "Li#2–Ga#11": -0.72, "Li#2–Ga#12": 0.71, "Mg#1–Li#2": 0.33, "Li#2–Ga#13": -0.26, "Mg#1–As#4": 0.14}, "direction_of_Li#2's_move": "15° from a ⟨110⟩ direction", "isotopes_in_r²SCAN": [{"change": "⁶Li in place of ⁷Li at Li#2", "wavenumber_cm⁻¹": 414, "shift_cm⁻¹": 26.5}, {"change": "²⁶Mg in place of ²⁴Mg at Mg#1", "wavenumber_cm⁻¹": 387, "shift_cm⁻¹": -0.5}], "by_method_with_64_sites_and_one_k_point_cm⁻¹": {"r²SCAN": 374, "HSE06": 376, "PBEsol": 366, "RPBE": 375}, "methods'_range_as_%_of_their_mean": 2.8}, {"r²SCAN_wavenumber_cm⁻¹": 370, "degeneracy": 1, "lies": "30% above the host's phonon bands", "shares_of_its_kinetic_energy": {"Li#2": 0.82, "As#8": 0.04, "As#5": 0.04, "Mg#1": 0.04}, "moves_for_a_longest_of_1": {"Mg#1": "-0.01 -0.08 -0.08", "Li#2": "0.02 -0.69 -0.72", "As#5": "0.05 0.04 0.04", "As#8": "-0.05 0.04 0.04"}, "changes_of_bonds_with_those_moves": {"Li#2–As#5": -0.87, "Li#2–As#8": 0.9, "Li#2–Ga#9": -0.74, "Li#2–Ga#10": -0.71, "Li#2–Ga#11": 0.72, "Li#2–Ga#12": 0.74, "Mg#1–As#6": 0.12, "Mg#1–As#7": -0.11}, "direction_of_Li#2's_move": "2° from a ⟨110⟩ direction", "isotopes_in_r²SCAN": [{"change": "⁶Li in place of ⁷Li at Li#2", "wavenumber_cm⁻¹": 396, "shift_cm⁻¹": 25.2}, {"change": "²⁶Mg in place of ²⁴Mg at Mg#1", "wavenumber_cm⁻¹": 370, "shift_cm⁻¹": -0.4}], "by_method_with_64_sites_and_one_k_point_cm⁻¹": {"r²SCAN": 371, "HSE06": 369, "PBEsol": 372, "RPBE": 381}, "methods'_range_as_%_of_their_mean": 3.1}, {"r²SCAN_wavenumber_cm⁻¹": 350, "degeneracy": 1, "lies": "23% above the host's phonon bands", "shares_of_its_kinetic_energy": {"Mg#1": 0.73, "As#7": 0.11, "As#6": 0.1, "Li#2": 0.04}, "moves_for_a_longest_of_1": {"Mg#1": "-0.01 0.71 0.71", "Li#2": "0.01 -0.30 -0.30", "As#6": "-0.11 -0.13 -0.13", "As#7": "0.12 -0.13 -0.13"}, "changes_of_bonds_with_those_moves": {"Li#2–As#5": -0.37, "Li#2–As#8": 0.38, "Li#2–Ga#9": -0.31, "Li#2–Ga#10": -0.31, "Li#2–Ga#11": 0.31, "Li#2–Ga#12": 0.31, "Mg#1–As#6": -1.04, "Mg#1–As#7": 1.06}, "direction_of_Mg#1's_move": "1° from a ⟨110⟩ direction", "isotopes_in_r²SCAN": [{"change": "⁶Li in place of ⁷Li at Li#2", "wavenumber_cm⁻¹": 351, "shift_cm⁻¹": 0.5}, {"change": "²⁶Mg in place of ²⁴Mg at Mg#1", "wavenumber_cm⁻¹": 340, "shift_cm⁻¹": -10.1}]}, {"r²SCAN_wavenumber_cm⁻¹": 322, "degeneracy": 1, "lies": "13% above the host's phonon bands", "motion": "It's shared by Mg#1 and Li#2.", "shares_of_its_kinetic_energy": {"Mg#1": 0.6, "Li#2": 0.15, "As#6": 0.07, "As#7": 0.07, "As#4": 0.03, "As#3": 0.03}, "moves_for_a_longest_of_1": {"Mg#1": "1.00 0.00 0.01", "Li#2": "0.91 -0.04 0.01", "As#3": "-0.13 0.02 -0.02", "As#4": "-0.13 -0.01 0.01", "As#5": "-0.02 -0.04 -0.04", "As#6": "-0.10 -0.11 -0.11", "As#7": "-0.10 0.11 0.11", "As#8": "-0.03 0.05 0.05", "Ga#13": "-0.07 0.00 0.00"}, "changes_of_bonds_with_those_moves": {"Li#2–As#3": -0.52, "Li#2–As#4": -0.59, "Li#2–As#5": 0.58, "Li#2–As#8": 0.62, "Li#2–Ga#13": 0.98, "Mg#1–As#6": -0.75, "Mg#1–As#7": -0.73, "Mg#1–As#4": 0.68, "Mg#1–As#3": 0.7}, "direction_of_Mg#1's_move": "1° from a ⟨100⟩ direction", "isotopes_in_r²SCAN": [{"change": "⁶Li in place of ⁷Li at Li#2", "wavenumber_cm⁻¹": 325, "shift_cm⁻¹": 2.9}, {"change": "²⁶Mg in place of ²⁴Mg at Mg#1", "wavenumber_cm⁻¹": 314, "shift_cm⁻¹": -7.7}]}, {"r²SCAN_wavenumber_cm⁻¹": 295, "degeneracy": 1, "lies": "3% above the host's phonon bands, but so near them that the longest longitudinal optical waves, which the cell lacks, may reach it", "shares_of_its_kinetic_energy": {"Mg#1": 0.63, "As#3": 0.12, "As#4": 0.12}, "moves_for_a_longest_of_1": {"Mg#1": "0.00 0.71 -0.71", "Li#2": "0.01 -0.22 0.23", "As#3": "0.17 -0.12 0.13", "As#4": "-0.17 -0.13 0.12", "Ga#10": "0.03 0.03 -0.02"}, "changes_of_bonds_with_those_moves": {"Li#2–As#3": 0.21, "Li#2–As#4": -0.22, "Li#2–Ga#9": 0.26, "Li#2–Ga#10": -0.26, "Li#2–Ga#11": 0.26, "Li#2–Ga#12": -0.26, "Mg#1–As#4": 1.05, "Mg#1–As#3": -1.05}, "direction_of_Mg#1's_move": "0° from a ⟨110⟩ direction", "isotopes_in_r²SCAN": [{"change": "²⁶Mg in place of ²⁴Mg at Mg#1", "no_value": "It then mixes with other modes, or no longer counts as local."}]}], "light_atoms_in_r²SCAN": [{"atom": "Li#2", "neighbours_Å": {"As#3": 2.485, "As#4": 2.491, "As#5": 2.507, "As#8": 2.515, "Ga#9": 2.881, "Ga#10": 2.89, "Ga#11": 2.893, "Ga#12": 2.899, "Mg#1": 2.9, "Ga#13": 2.909}, "principal_axes": [{"axis": "-0.62 -0.59 0.52", "force_constant_eV/Å²": 3.55, "own_wavenumber_cm⁻¹": 371, "quartiles_cm⁻¹": [390, 400, 400]}, {"axis": "-0.78 0.40 -0.48", "force_constant_eV/Å²": 3.45, "own_wavenumber_cm⁻¹": 366, "quartiles_cm⁻¹": [390, 390, 390]}, {"axis": "-0.08 0.70 0.71", "force_constant_eV/Å²": 3.18, "own_wavenumber_cm⁻¹": 351, "quartiles_cm⁻¹": [370, 370, 370]}]}, {"atom": "Mg#1", "neighbours_Å": {"As#6": 2.509, "As#7": 2.51, "As#4": 2.585, "As#3": 2.585, "Li#2": 2.9}, "principal_axes": [{"axis": "-0.03 -0.71 -0.71", "force_constant_eV/Å²": 8.75, "own_wavenumber_cm⁻¹": 315, "quartiles_cm⁻¹": [350, 350, 350]}, {"axis": "-1.00 0.02 0.02", "force_constant_eV/Å²": 8.36, "own_wavenumber_cm⁻¹": 308, "quartiles_cm⁻¹": [320, 320, 320]}, {"axis": "0.00 -0.71 0.71", "force_constant_eV/Å²": 6.01, "own_wavenumber_cm⁻¹": 261, "quartiles_cm⁻¹": [210, 290, 290]}]}], "bonds_by_method_with_64_sites_and_one_k_point_Å": {"mean from Li#2 to As#3, As#4, As#5 and As#8": {"r²SCAN": 2.498, "HSE06": 2.497, "PBEsol": 2.504, "RPBE": 2.503}, "mean from Mg#1 to As#6, As#7, As#4 and As#3": {"r²SCAN": 2.545, "HSE06": 2.545, "PBEsol": 2.549, "RPBE": 2.532}}, "host_crystal": {"primitive_cell_Å": ["2.8340 -2.8341 0.0000", "-2.8340 0.0000 -2.8340", "2.8340 2.8341 0.0000"], "supercell_matrices": {"64 sites": [[2, 4, 2], [2, 0, 2], [2, 0, -2]]}}, "run_times": ["r²SCAN relaxation, force constants and local modes, in VASP, in the small cell, on a 2×2×2 k-mesh (65 atoms): 4,566 s on 32 vCPUs (Intel Xeon).", "r²SCAN relaxation and displacements, in VASP, in the small cell (65 atoms): 939 s on 16 vCPUs (Intel Xeon).", "HSE06 relaxation and displacements, in VASP, in the small cell (65 atoms): 6,006 s on 32 vCPUs (AMD EPYC).", "PBEsol relaxation and displacements, in VASP, in the small cell (65 atoms): 392 s on 16 vCPUs (Intel Xeon).", "RPBE relaxation and displacements, in VASP, in the small cell (65 atoms): 475 s on 16 vCPUs (AMD EPYC).", "r²SCAN single point at another spin, in VASP, in the small cell (65 atoms): 129 s on 32 vCPUs (AMD EPYC)."]}